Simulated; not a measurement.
{"formula": "K4CaSi3O9", "space_group": "Ama2", "property": "orbital make-up of the electronic states", "method": {"name": "r²SCAN, with Löwdin's projections of the states", "program": "our DFT code", "known_error": "In our tests on 61 crystals, our DFT code and VASP agreed within 0.05 eV on a centre and 1 point on a share nine times in ten, but another choice of orbitals often changes a share by 10 to 60% of itself, and typically moves a centre by 0.1 eV, or by 0.3 for an early metal's d and 0.7 for a metal's p."}, "notes": ["Our DFT code projects the states on free atoms' orbitals, made orthogonal by Löwdin's method, and our own script averages over energy, so counts and shares are approximate.", "A shell's centre is the mean energy of the middle 80% of its filled states, over all its element's atoms, and its marks are the means around their 10% and 90% points. Its count includes its share of the bonds, so a formally empty shell has one too.", "What a shell has below the lowest energy that is counted, as in the 2s bands of N, O and F, is left out, so its count can be short.", "Energies are from the valence-band top, and states are counted down to −12 eV, or −17 for K 3p. A shell may have gaps between its marks, so its centre is a mean and needn't be a level. Weight in a distant band can pull a mark far out, and the centre too.", "The shares of the highest filled and the lowest empty state are means over any states that are degenerate with them. Those within 0.3 eV can differ, since a flatter band nearby can outweigh that state.", "The empty d shell of Ca is projected on for the shares, and not for the counts.", "The d shell of Ca is wide enough to take in part of the neighbours' states, so its weight in the filled states can be too high.", "The remaining notes are on the crystal's structure and ground state.", "The gap in r²SCAN is typically 20 to 30% too narrow, by our tests."], "caution": "Some of these results are doubtful; see the notes after them.", "structure": {"cell": {"a": 10.87, "b": 7.789, "c": 11.782}, "sites": [["K", "4a", 0, 0, 0], ["K", "4a", 0, 0, 0.4275], ["K", "4b", 0.25, 0.0527, 0.643], ["K", "4b", 0.25, 0.2162, 0.9362], ["Ca", "4b", 0.25, 0.4835, 0.6979], ["Si", "4b", 0.25, 0.2776, 0.3981], ["Si", "8c", 0.0324, 0.3052, 0.2213], ["O", "4a", 0, 0, 0.6681], ["O", "4b", 0.25, 0.0714, 0.395], ["O", "4b", 0.25, 0.3654, 0.5208], ["O", "8c", 0.092, 0.2845, 0.7641], ["O", "8c", 0.1125, 0.2056, 0.1289], ["O", "8c", 0.1258, 0.3517, 0.3308]], "relaxed_in": "r²SCAN", "starting_structure": "a guess, made by putting other elements into another crystal's structure, and relaxing or resizing it with learned potentials"}, "values": {"filled_shells": {"K 3p": {"electrons_per_atom": 6.0, "centre_eV": -11.8, "lower_mark_eV": -12.1, "upper_mark_eV": -11.4}, "Si 3p": {"electrons_per_atom": 0.9, "centre_eV": -3.96, "lower_mark_eV": -7.1, "upper_mark_eV": -1.4}, "O 2p": {"electrons_per_atom": 5.2, "centre_eV": -2.15, "lower_mark_eV": -5.4, "upper_mark_eV": -0.5}}, "shares_within_0.3_eV_of_the_valence_band_top_percent": {"O 2p": 97, "Si 3p": 1, "the rest": 3}, "shares_within_0.3_eV_of_the_conduction_band_bottom_percent": {"O 2p": 3, "Ca 3d": 2, "the rest": 95}, "shares_of_the_highest_filled_state_percent": {"O 2p": 97, "Si 3p": 1, "the rest": 2}, "shares_of_the_lowest_empty_state_percent": {"Ca 3d": 2, "O 2p": 1, "the rest": 97}}, "ground_state": {"method": "r²SCAN", "program": "our DFT code", "energy_above_hull_meV_per_atom": 0, "magnetic_order": "none"}, "notes_on_the_results": {"notes": ["The highest energy at which K 3p holds most of the states is −11.31 eV, and the next band begins 3.15 eV above that.", "The rest of the states lies in shells that aren't named, such as most elements' outer s, or in no orbital, as between the atoms. At the conduction-band bottom it is so large that the named shells are a poor description. Most metals' empty p shells aren't projected on, so their neighbours' counts and shares take in part of that weight."]}, "run_times": {"this_property": ["Our DFT code, r²SCAN single point with density of states, 2 runs (34 atoms, 48 k-points, 405-point k-mesh for the density of states): 3.3 to 3.4 min each on 16 vCPUs (Intel Xeon).", "Of these, the runs added for the analysis of the shells (methods run: r²SCAN) used 55 vCPU-minutes.", "Of these, the runs added for the analysis of the band edges (methods run: r²SCAN) used 53 vCPU-minutes.", "A calculation may also rest on runs that weren't added for it."]}}